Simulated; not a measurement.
{"reaction": "WH3(O)F + H2 → WH4(O) + HF", "what": "Hydrogenolysis in the gas: one H of H2 takes the place of F on W, and that leaves with the other.", "about": "One reaction of two uncharged molecules in the gas. The first is a precursor for atomic layer or chemical vapour deposition, a fragment of one or the product of its earlier exchanges, and the other a co-reactant, etchant, by-product or radical that it may meet. Such reactions run where doses overlap, and are only analogues of those on a surface. The reaction was listed by rule, so the same pair may react faster in another way, and its molecules may never have been made. Each is taken as a monomer, though some, such as BH3 and many of Al's, dimerise. Formulas show which atoms are joined, and no multiple bonds.", "method": {"program": "PySCF 2.15.1, in Gaussian basis sets with density fitting. Elements beyond Kr have scalar-relativistic core potentials, and lighter ones no relativity.", "search": "The learned potential OrbMol-v2 searched each molecule's shapes, conformers and spins. It sought the path from random guesses with the bonds half made, and by drawing the free molecules together, and followed each saddle down on both sides. Isomers of one complex are taken to interconvert freely.", "structures": "The lowest few forms of each molecule and the lowest path's saddles were relaxed in ωB97X-D3(BJ), in def2-TZVP with def2-SVP on C and H. So were that path's intermediates, and the reactants' complex and the deepest one where the potential binds them by over 34 kJ/mol, in one whole spin. That functional also gave the harmonic vibrations (by finite differences), the dipoles, the Mayer bond orders and the Hirshfeld charges, whose free atoms are spherical, spin-restricted Hartree–Fock ones.", "energies": "Single points on those structures in def2-TZVPD, with no counterpoise correction. ωB97M-V is the main method, and each molecule has the spin that is lowest in it. Open shells are unrestricted, and so is a singlet saddle, pair's complex or molecule with a partly filled d shell, where ωB97X-D3(BJ) finds that lower. Those states were tested for stability only in that functional, from which the others start. The d⁰ molecules of Cr, Ru and Os were tested too, unless a doubt says otherwise, but are taken as open shells only where all four functionals prefer that by 8 kJ/mol or more, since exact exchange favours it. Other singlet molecules are restricted and untested. r²SCAN has no exact exchange, and usually puts barriers too low. Spin–orbit coupling is left out, but for the levels of free O, OH and halogen atoms, which are from separate first-order PBE0 runs in our DFT code.", "CCSD(T)": "On restricted Hartree–Fock orbitals with a frozen core, in def2-TZVPP, plus MP2's change on going to def2-QZVPP. It isn't extrapolated to a complete basis. Transition metals' outer s and p shells, and the d shells of Ga to Br and In to I, are correlated in these valence bases with no counterpoise correction, which overbinds their saddles and complexes (by up to 26 kJ/mol, or 39%, in a few tests in MP2).", "thermal_terms": "Ideal gases at 1 bar, of rigid rotors with unscaled harmonic vibrations, each in one conformer. The entropy of modes under about 100 cm⁻¹ is damped by Grimme's formula. All the methods share these terms.", "rates": "Transition-state theory from the free reactants over each saddle, with Eckart's tunnelling. That is in series with their meeting, as hard spheres 5 Å across, and with the products' parting, by detailed balance with such a meeting (or for a single product, with its falling apart at kT/h). They're forward rates, in the limit of high pressure, with any complex in a steady state. An error of 10 kJ/mol changes one eightfold at 300 °C. The shared entropies' error can be tenfold too, and isn't in the spread."}, "known_errors": ["Against measurements on small molecules, ωB97M-V missed three of our five marks. Its reaction enthalpies are off by 7 kJ/mol on average (8%) in 27 cases with no transition metal, which passed, and by 20 (24%) in 14 with one, which missed. Its 16 rates of abstraction are off threefold on average, which passed. Its 12 other rates are off twentyfold, and their changes between like cases by 106%, which missed. The worst are its only two of transition metals: Ti(NMe2)4 with NH3 is ten million times too slow, for no known reason, and Fe(CO)4 with H2, which changes spin, 20,000 times too fast. Its 20 activation energies are off by 7 kJ/mol (42%), which missed. In that order CCSD(T), which lacks that Ti case, is off by 6%, 16%, elevenfold, eightfold and 21%. Four more cases have no calculated rate. Nearly all the rates are of silanes and germanes, and none is of Mo, W, Ru, Rh or Ir, nor of an exchange between centres, a silylation, an addition to an oxo or a transfer of O.", "In 47 random cases with a rate, most of them small, a separate search from other random starts gave one over ten times higher in 1 (2%), by 300,000 times, and over ten times lower in 2.", "DFT refines only the potential's lowest saddle for a stage, unless that fails. "], "molecules": {"WH3(O)F": {"spin": "singlet", "reacting_bonds": ["W–F 1.87 Å, order 0.95"], "charges_e": ["W +0.67"], "dipole_D": 1.24, "symmetry_number": 1}, "H2": {"spin": "singlet", "reacting_bonds": ["H–H 0.76 Å, order 1.00"], "dipole_D": 0.0, "symmetry_number": 2}, "WH4(O)": {"spin": "singlet", "reacting_bonds": ["W–H 1.78 Å, order 0.95"], "charges_e": ["W +0.59"], "dipole_D": 1.81, "symmetry_number": 1}, "HF": {"spin": "singlet", "reacting_bonds": ["H–F 0.93 Å, order 0.97"], "dipole_D": 1.9, "symmetry_number": 1}}, "reaction_enthalpy_at_298_K_kJ_mol": {"ωB97M-V": 185.6, "PW6B95-D3(BJ)": 188.0, "PBE0-D3(BJ)": 181.2, "r²SCAN-D4": 200.3, "CCSD(T)": 184.1, "range": "19.1 kJ/mol, 10% of their mean size", "signs": "agree"}, "of_which_zero_point_kJ_mol": 6.7, "reaction_entropy_at_298_K_J_mol_K": 26.9, "ωB97M-V_reaction_free_energy_at_1_bar_kJ_mol": {"100 °C": 175.7, "200 °C": 173.2, "300 °C": 170.9, "400 °C": 168.7}, "paths": [{"whole_spin": "singlet", "tries": 64, "path": "The lowest found. A lower one may exist.", "stages": [{"no_barrier": "On the potential the free products can fall together into the reactants' complex with no barrier. ωB97X-D3(BJ) single points at 21 places on that approach, from +1 to -195 kJ/mol over those molecules in their lowest spins, show none over 4 kJ/mol, though one between two of them wouldn't show, and that functional and basis tend to bind more than ωB97M-V does."}], "lowest_complexes_found": [{"what": "the products' complex", "enthalpy_over_the_free_reactants_at_298_K_kJ_mol": {"ωB97M-V": 126.8, "PW6B95-D3(BJ)": 133.9, "PBE0-D3(BJ)": 125.8, "r²SCAN-D4": 137.7, "range": "11.9 kJ/mol, 9% of their mean size", "signs": "agree"}, "entropy_at_298_K_J_mol_K": -98.5, "parting": ["W–F 2.31 Å, order 0.22", "H–H 2.06 Å, order 0.00"], "forming": ["W–H 1.76 Å, order 0.92", "H–F 0.94 Å, order 0.91"], "charge_on_the_first_reactants_atoms_e": -0.12}]}], "rates": {"no_saddle": "The methods enter only by the reaction's free energy, so their agreement says nothing of the rate's error.", "°C": [100, 200, 300, 400], "log10_rate_constant_cm3_per_molecule_and_s": {"ωB97M-V": [-33.9, -28.4, -24.8, -22.2], "PW6B95-D3(BJ)": [-34.2, -28.6, -25.0, -22.4], "PBE0-D3(BJ)": [-33.3, -27.9, -24.4, -21.9], "r²SCAN-D4": [-35.9, -30.0, -26.1, -23.4], "CCSD(T)": [-33.7, -28.2, -24.6, -22.1], "range": [2.6, 2.1, 1.7, 1.5]}, "ωB97M-V_log10_chance_per_collision": [-25.1, -19.6, -16.1, -13.6], "ωB97M-V_limited_at_300_°C_by": "the products' parting, so this is only a ceiling, and the need to line up can make the real rate far lower"}, "run_times": ["search over shapes, conformers and spins, with the learned potential OrbMol-v2, 4 runs (2 to 6 atoms): 12 to 17 s each on 4 vCPUs (AMD EPYC, Intel Xeon).", "ωB97X-D3(BJ) relaxations and vibrations, and single points in four functionals, in PySCF, 4 runs (2 to 6 atoms): 8 to 103 s each on 4 vCPUs (AMD EPYC).", "search for forms with the ligands in other places, with the learned potential OrbMol-v2, 2 runs (6 atoms): 28 to 30 s each on 4 vCPUs (AMD EPYC).", "ωB97X-D3(BJ) relaxations and vibrations, and single points in four functionals, in PySCF, 2 runs (6 atoms): 46 to 107 s each on 8 vCPUs (AMD EPYC).", "search for a reaction's path, with the learned potential OrbMol-v2 (8 atoms): 83 s on 16 vCPUs (Intel Xeon).", "ωB97X-D3(BJ) single points along a path, in PySCF (8 atoms): 130 s on 4 vCPUs (AMD EPYC).", "ωB97X-D3(BJ) relaxation of a complex, its vibrations, and single points in four functionals, in PySCF (8 atoms): 373 s on 4 vCPUs (AMD EPYC).", "CCSD(T) in a triple-zeta basis, and MP2 in that and a quadruple-zeta one, in PySCF, 4 runs (2 to 6 atoms): 4 to 126 s each on 4 vCPUs (AMD EPYC)."]}